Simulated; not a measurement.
{"formula": "Ba2TiSe5", "space_group": "P2_1/c", "property": "band gap", "method": {"name": "HSE06, without phonons or spin–orbit coupling, but for the values that name the coupling", "program": "dft", "known_error": "In our tests on 150 semiconductors to which it gave 1 to 4 eV, HSE06 missed the measured gap by 0.3 eV on average, and was up to about 1 eV too narrow in ionic ones."}, "notes": ["HSE06's band edges were sought on its k-mesh, at points where the ground state's bands lie at or near their edges, and where its own levels pointed to a narrower gap. So a place that symmetry doesn't fix is usually taken from those bands, and is only rough.", "Coordinates of k are in the reciprocal axes of the conventional cell."], "values": {"band_gap_eV": 2.3, "gap_type": "indirect, but nearly direct", "valence_top_at": "near k = (0.46, 0, −0.35)", "conduction_bottom_at": "near k = (0, 0.33, 0)", "least_direct_gap_eV": 2.32, "least_direct_gap_at": "zone-boundary point k = (0.5, 0, 0)", "band_gap_with_spin_orbit_eV": 2.29}, "structure": {"cell": {"a": 8.889, "b": 8.906, "c": 12.683, "beta": 113.83}, "sites": [["Ba", "4e", 0.0413, 0.1615, 0.3469], ["Ba", "4e", 0.4368, 0.1301, 0.1706], ["Ti", "4e", 0.2843, 0.7059, 0.9767], ["Se", "4e", 0.0223, 0.2211, 0.0894], ["Se", "4e", 0.173, 0.5283, 0.4138], ["Se", "4e", 0.26, 0.5016, 0.0966], ["Se", "4e", 0.277, 0.6095, 0.8013], ["Se", "4e", 0.4417, 0.2009, 0.9082]], "relaxed_in": "r²SCAN+rVV10", "starting_structure": "a guess, made by putting other elements into another crystal's structure, and relaxing or resizing it with learned potentials"}, "ground_state": {"method": "r²SCAN+rVV10", "program": "dft", "energy_above_hull_meV_per_atom": 0, "band_gap_eV": 1.71, "magnetic_order": "none"}, "notes_on_the_results": {"notes": ["The gap with spin–orbit coupling is HSE06's, less the 0.01 eV that the coupling takes from the gap in r²SCAN on this structure."]}, "run_times": {"this_property": ["HSE06 single point with band energies (32 atoms, 8 k-points, bands at 10 k-points): 57 s on 32 vCPUs (AMD EPYC).", "r²SCAN single point (32 atoms, 12 k-points): 24 s on 4 vCPUs (AMD EPYC).", "r²SCAN single point (32 atoms, 48 k-points): 23 s on 16 vCPUs (AMD EPYC).", "r²SCAN single point with band energies, 3 runs (32 atoms, 12 k-points): from 25 s (bands at 29 k-points) to 37 s (bands at 50 k-points) on 16 vCPUs (AMD EPYC), summing to 96 s.", "r²SCAN+SOC single point with band energies (32 atoms, 12 k-points, with a search for the band edges over many further k-points): 72 s on 16 vCPUs (AMD EPYC).", "Together these used 83 vCPU-minutes.", "Of these, the runs added for a study of the band edges with spin–orbit coupling (methods run: r²SCAN, r²SCAN+SOC) used 53 vCPU-minutes.", "A calculation may also rest on runs that weren't added for it."]}}